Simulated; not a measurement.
{"series": "added HX (0.9 per nm², or 1/6 for each (1×1) cell of the unreconstructed face), on bare anatase TiO₂(101)", "what_changes": "the halogen X", "about": "These values are gathered from the members' own records, and the series may have further members that aren't given here. A pair of members is compared in the methods that have both. The methods disagree on it if two put it in opposite orders, each by more than any stated margin, and it's otherwise too close to tell if one is within that margin. Signs are counted likewise. A percentage is null where the mean size is within the margin. Agreement between methods doesn't show that they're right.", "quantities": [{"quantity": "the mean energy of HX(g) → HX(surface, split or whole), in eV", "methods_and_checks": ["r²SCAN+rVV10, on the lowest structures that a search on learned potentials and DFT's relaxations found. A mean or a change counts from the starting surface. RPBE, rev-vdW-DF2 and HSE06 are single points on the r²SCAN+rVV10 structures and lattice, and of those only rev-vdW-DF2 has dispersion. The cell keeps the untreated lattice, so a modified layer can be strained. Energies have no zero-point, thermal or spin–orbit terms, and none is a barrier. These values haven't been checked against measurements."], "members": [{"member": "F", "note": "The added atoms lie on the surface, and break none of its back bonds. Still whole: 0 of the 1 HF.", "r²SCAN+rVV10": -1.23, "RPBE": -0.7, "rev-vdW-DF2": -1.04, "HSE06": -0.98}, {"member": "Cl", "note": "The added atoms lie on the surface, and break none of its back bonds. Still whole: 0 of the 1 HCl.", "r²SCAN+rVV10": -1.08, "RPBE": -0.42, "rev-vdW-DF2": -0.9, "HSE06": -0.79}, {"member": "Br", "note": "The added atoms lie on the surface, and break none of its back bonds. Still whole: 0 of the 1 HBr.", "r²SCAN+rVV10": -1.14, "RPBE": -0.43, "rev-vdW-DF2": -0.94, "HSE06": -0.84}], "agreement": {"margin": 0.03, "all methods": {"on_each_member's_sign": {"agree": 3, "disagree": 0}, "on_each_pair's_order": {"agree": 2, "disagree": 0, "too_close_to_tell": 1}}, "RPBE against r²SCAN+rVV10": {"on_each_member's_sign": {"agree": 3, "disagree": 0}, "on_each_pair's_order": {"agree": 2, "disagree": 0, "too_close_to_tell": 1}, "mean_difference": 0.633, "mean_absolute_difference_as_percent_of_the_mean_size": 55.1, "mean_absolute_difference_in_changes_between_members_as_percent_of_their_mean_size": 120.0}, "rev-vdW-DF2 against r²SCAN+rVV10": {"on_each_member's_sign": {"agree": 3, "disagree": 0}, "on_each_pair's_order": {"agree": 3, "disagree": 0}, "mean_difference": 0.19, "mean_absolute_difference_as_percent_of_the_mean_size": 16.5, "mean_absolute_difference_in_changes_between_members_as_percent_of_their_mean_size": 13.3}, "HSE06 against r²SCAN+rVV10": {"on_each_member's_sign": {"agree": 3, "disagree": 0}, "on_each_pair's_order": {"agree": 3, "disagree": 0}, "mean_difference": 0.28, "mean_absolute_difference_as_percent_of_the_mean_size": 24.3, "mean_absolute_difference_in_changes_between_members_as_percent_of_their_mean_size": 33.3}}}, {"quantity": "the rise of the vacuum level over the slab's inside, in eV", "methods_and_checks": ["r²SCAN+rVV10, on the lowest structures that a search on learned potentials and DFT's relaxations found. A mean or a change counts from the starting surface. RPBE, rev-vdW-DF2 and HSE06 are single points on the r²SCAN+rVV10 structures and lattice, and of those only rev-vdW-DF2 has dispersion. The cell keeps the untreated lattice, so a modified layer can be strained. Energies have no zero-point, thermal or spin–orbit terms, and none is a barrier. These values haven't been checked against measurements."], "members": [{"member": "F", "r²SCAN+rVV10": 0.1, "RPBE": 0.1, "rev-vdW-DF2": 0.08, "HSE06": 0.12}, {"member": "Cl", "r²SCAN+rVV10": 0.28, "RPBE": 0.29, "rev-vdW-DF2": 0.25, "HSE06": 0.31}, {"member": "Br", "r²SCAN+rVV10": 0.35, "RPBE": 0.35, "rev-vdW-DF2": 0.3, "HSE06": 0.38}], "agreement": {"margin": 0.03, "all methods": {"on_each_member's_sign": {"agree": 3, "disagree": 0}, "on_each_pair's_order": {"agree": 3, "disagree": 0}}, "RPBE against r²SCAN+rVV10": {"on_each_member's_sign": {"agree": 3, "disagree": 0}, "on_each_pair's_order": {"agree": 3, "disagree": 0}, "mean_difference": 0.00333, "mean_absolute_difference_as_percent_of_the_mean_size": 1.4, "mean_absolute_difference_in_changes_between_members_as_percent_of_their_mean_size": 4.0}, "rev-vdW-DF2 against r²SCAN+rVV10": {"on_each_member's_sign": {"agree": 3, "disagree": 0}, "on_each_pair's_order": {"agree": 3, "disagree": 0}, "mean_difference": -0.0333, "mean_absolute_difference_as_percent_of_the_mean_size": 13.7, "mean_absolute_difference_in_changes_between_members_as_percent_of_their_mean_size": 12.0}, "HSE06 against r²SCAN+rVV10": {"on_each_member's_sign": {"agree": 3, "disagree": 0}, "on_each_pair's_order": {"agree": 3, "disagree": 0}, "mean_difference": 0.0267, "mean_absolute_difference_as_percent_of_the_mean_size": 11.0, "mean_absolute_difference_in_changes_between_members_as_percent_of_their_mean_size": 4.0}}}]}